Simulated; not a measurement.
{"series": "Adsorption of MeOH on H-ended Si, beyond DFT", "what_changes": "the face", "about": "These values are gathered from the members' own records, and the series may have further members that aren't given here. A pair of members is compared in the methods that have both. The methods disagree on it if two put it in opposite orders, each by more than any stated margin, and it's otherwise too close to tell if one is within that margin. Signs are counted likewise. A percentage is null where the mean size is within the margin. Agreement between methods doesn't show that they're right.", "quantities": [{"quantity": "adsorption energy, in eV", "methods_and_checks": ["Plane-wave PAW DFT, with one adsorbate in a periodic slab's cell. A learned potential proposed the poses, r²SCAN+rVV10 relaxed the best, and the other functionals took its lowest structure, which they relaxed again on metals and left as it was elsewhere, so another form may be lower in them. Each value is for the lowest structure found in which the adsorbate stays whole, counted from the clean slab and the free adsorbate, and is negative for binding. A member that reacted in every start, or in effect in its lowest structure, is missing. Reactions weren't searched for and no barrier was calculated, so a member with no remark on a lower product may be only metastable too. Members can also differ in their cell, as each one's coverage shows, and unlike surfaces in their slab's thickness and in how fully they're ended. The methods beyond DFT are single points on r²SCAN+rVV10's structures. The RPA takes the whole slab and PBEsol's orbitals, and rSE adds renormalised single excitations. A CCSD(T)-corrected value is RPA+rSE's on the slab, or failing that r²SCAN+rVV10's, plus CCSD(T)'s difference from it on a capped cluster."], "members": [{"member": "Si(100)-(2×1), with one H on each dimer atom", "note": "0.8 per nm²; no bond to the surface; in r²SCAN+rVV10 its class is unchecked against measurements; in CCSD(T) its class is unchecked against measurements", "CCSD(T)-corrected": -0.28, "RPA+rSE": -0.32, "RPA": -0.2, "r²SCAN+rVV10": -0.29, "rev-vdW-DF2": -0.27, "RPBE-D3": -0.22, "HSE06-D3": -0.28, "ωB97M-V": -0.34}, {"member": "Si(111), with one H on each top Si atom", "note": "0.9 per nm²; no bond to the surface; in r²SCAN+rVV10 its class is unchecked against measurements; in CCSD(T) its class is unchecked against measurements", "CCSD(T)-corrected": -0.17, "RPA+rSE": -0.2, "RPA": -0.12, "r²SCAN+rVV10": -0.19, "rev-vdW-DF2": -0.18, "RPBE-D3": -0.17, "HSE06-D3": -0.2, "ωB97M-V": -0.21}], "agreement": {"margin": 0.05, "all methods": {"on_each_member's_sign": {"agree": 2, "disagree": 0}, "on_each_pair's_order": {"agree": 0, "disagree": 0, "too_close_to_tell": 1}}, "RPA+rSE against CCSD(T)-corrected": {"on_each_member's_sign": {"agree": 2, "disagree": 0}, "on_each_pair's_order": {"agree": 1, "disagree": 0}, "mean_difference": -0.035, "mean_absolute_difference_as_percent_of_the_mean_size": 15.6, "mean_absolute_difference_in_changes_between_members_as_percent_of_their_mean_size": 9.1}, "RPA against CCSD(T)-corrected": {"on_each_member's_sign": {"agree": 2, "disagree": 0}, "on_each_pair's_order": {"agree": 1, "disagree": 0}, "mean_difference": 0.065, "mean_absolute_difference_as_percent_of_the_mean_size": 28.9, "mean_absolute_difference_in_changes_between_members_as_percent_of_their_mean_size": 27.3}, "r²SCAN+rVV10 against CCSD(T)-corrected": {"on_each_member's_sign": {"agree": 2, "disagree": 0}, "on_each_pair's_order": {"agree": 1, "disagree": 0}, "mean_difference": -0.015, "mean_absolute_difference_as_percent_of_the_mean_size": 6.7, "mean_absolute_difference_in_changes_between_members_as_percent_of_their_mean_size": 9.1}, "rev-vdW-DF2 against CCSD(T)-corrected": {"on_each_member's_sign": {"agree": 2, "disagree": 0}, "on_each_pair's_order": {"agree": 1, "disagree": 0}, "mean_difference": 0.0, "mean_absolute_difference_as_percent_of_the_mean_size": 4.4, "mean_absolute_difference_in_changes_between_members_as_percent_of_their_mean_size": 18.2}, "RPBE-D3 against CCSD(T)-corrected": {"on_each_member's_sign": {"agree": 2, "disagree": 0}, "on_each_pair's_order": {"agree": 0, "disagree": 0, "too_close_to_tell": 1}, "mean_difference": 0.03, "mean_absolute_difference_as_percent_of_the_mean_size": 13.3, "mean_absolute_difference_in_changes_between_members_as_percent_of_their_mean_size": 54.5}, "HSE06-D3 against CCSD(T)-corrected": {"on_each_member's_sign": {"agree": 2, "disagree": 0}, "on_each_pair's_order": {"agree": 1, "disagree": 0}, "mean_difference": -0.015, "mean_absolute_difference_as_percent_of_the_mean_size": 6.7, "mean_absolute_difference_in_changes_between_members_as_percent_of_their_mean_size": 27.3}, "ωB97M-V against CCSD(T)-corrected": {"on_each_member's_sign": {"agree": 2, "disagree": 0}, "on_each_pair's_order": {"agree": 1, "disagree": 0}, "mean_difference": -0.05, "mean_absolute_difference_as_percent_of_the_mean_size": 22.2, "mean_absolute_difference_in_changes_between_members_as_percent_of_their_mean_size": 18.2}}}]}